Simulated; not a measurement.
{"series": "Paramagnetic pairs with Mg on a site of Al in θ-Al₂O₃, at the charge +1", "what_changes": "its partner (a small v is a vacancy)", "about": "These values are gathered from the members' own records, and the series may have further members that aren't given here. A pair of members is compared in the methods that have both. The methods disagree on it if two put it in opposite orders, each by more than any stated margin, and it's otherwise too close to tell if one is within that margin. Signs are counted likewise. A percentage is null where the mean size is within the margin. Agreement between methods doesn't show that they're right.", "quantities": [{"quantity": "the principal hyperfine coupling of ²⁷Al, for the shell and along the axis where it's largest in HSE06, in MHz", "methods_and_checks": ["These are calculated by DFT in VASP, in HSE06, a dielectric-dependent PBE0, r²SCAN and PBEsol, all at HSE06's static structure, with no spin–orbit coupling. Even in the hybrids, a small isotropic part can be off by tens of per cent or more for that reason, as each record's tests on radicals show. Each cell has one k-point. For the same spin density a coupling goes as 1/S. Against measured couplings, HSE06's median error in size was 7% for nuclei other than transition-metal guests' own, which passed our check, and 39% for those, which missed it: d³ and d⁵ ions were too small, and the d⁷ and d⁸ ions of Co, Ni and Cu too large."], "members": [{"member": "F_O, S = 1/2", "note": "on site 1 of O's 3 kinds (3 Al at a mean 1.83 Å in the crystal) and site 2 of Al's 2 kinds (6 O at a mean 1.93 Å in the crystal)", "HSE06": -23.4, "DD-PBE0": -24.5, "r²SCAN": -19.8, "PBEsol": -14.4}, {"member": "Ga_Al, S = 1", "note": "on site 1 of Al's 2 kinds (4 O at a mean 1.77 Å in the crystal) and site 2 of Al's 2 kinds (6 O at a mean 1.93 Å in the crystal)", "HSE06": -12.1, "DD-PBE0": -12.6, "r²SCAN": -10.6, "PBEsol": -8.02}, {"member": "H_i, S = 1/2", "note": "on site 2 of Al's 2 kinds (6 O at a mean 1.93 Å in the crystal)", "HSE06": -23.5, "DD-PBE0": -24.6, "r²SCAN": -19.9, "PBEsol": -14.6}, {"member": "Hf_Al, S = 1/2", "note": "on site 2 of Al's 2 kinds (6 O at a mean 1.93 Å in the crystal) and site 2 of Al's 2 kinds (6 O at a mean 1.93 Å in the crystal)", "HSE06": -23.5, "DD-PBE0": -24.7, "r²SCAN": -19.6, "PBEsol": -14.4}, {"member": "Mg_Al, S = 3/2", "note": "on site 1 of Al's 2 kinds (4 O at a mean 1.77 Å in the crystal) and site 2 of Al's 2 kinds (6 O at a mean 1.93 Å in the crystal)", "HSE06": -7.39, "DD-PBE0": -7.52, "r²SCAN": -7.13, "PBEsol": -6.23}, {"member": "N_O, S = 1/2", "note": "on site 1 of O's 3 kinds (3 Al at a mean 1.83 Å in the crystal) and site 2 of Al's 2 kinds (6 O at a mean 1.93 Å in the crystal)", "HSE06": -26.3, "DD-PBE0": -27.8, "r²SCAN": -28.0, "PBEsol": -22.8}, {"member": "Si_Al, S = 1/2", "note": "on site 1 of Al's 2 kinds (4 O at a mean 1.77 Å in the crystal) and site 2 of Al's 2 kinds (6 O at a mean 1.93 Å in the crystal)", "HSE06": -24.1, "DD-PBE0": -25.1, "r²SCAN": -20.6, "PBEsol": -15.3}], "agreement": {"margin": 1.0, "all methods": {"on_each_member's_sign": {"agree": 7, "disagree": 0}, "on_each_pair's_order": {"agree": 15, "disagree": 0, "too_close_to_tell": 6}}, "DD-PBE0 against HSE06": {"on_each_member's_sign": {"agree": 7, "disagree": 0}, "on_each_pair's_order": {"agree": 15, "disagree": 0, "too_close_to_tell": 6}, "mean_difference": -0.933, "mean_absolute_difference_as_percent_of_the_mean_size": 4.7, "mean_absolute_difference_in_changes_between_members_as_percent_of_their_mean_size": 6.9}, "r²SCAN against HSE06": {"on_each_member's_sign": {"agree": 7, "disagree": 0}, "on_each_pair's_order": {"agree": 15, "disagree": 0, "too_close_to_tell": 6}, "mean_difference": 2.09, "mean_absolute_difference_as_percent_of_the_mean_size": 12.9, "mean_absolute_difference_in_changes_between_members_as_percent_of_their_mean_size": 31.6}, "PBEsol against HSE06": {"on_each_member's_sign": {"agree": 7, "disagree": 0}, "on_each_pair's_order": {"agree": 15, "disagree": 0, "too_close_to_tell": 6}, "mean_difference": 6.36, "mean_absolute_difference_as_percent_of_the_mean_size": 31.7, "mean_absolute_difference_in_changes_between_members_as_percent_of_their_mean_size": 49.0}}}, {"quantity": "the principal hyperfine coupling of ¹⁷O, for the shell and along the axis where it's largest in HSE06, in MHz", "methods_and_checks": ["These are calculated by DFT in VASP, in HSE06, a dielectric-dependent PBE0, r²SCAN and PBEsol, all at HSE06's static structure, with no spin–orbit coupling. Even in the hybrids, a small isotropic part can be off by tens of per cent or more for that reason, as each record's tests on radicals show. Each cell has one k-point. For the same spin density a coupling goes as 1/S. Against measured couplings, HSE06's median error in size was 7% for nuclei other than transition-metal guests' own, which passed our check, and 39% for those, which missed it: d³ and d⁵ ions were too small, and the d⁷ and d⁸ ions of Co, Ni and Cu too large."], "members": [{"member": "F_O, S = 1/2", "note": "on site 1 of O's 3 kinds (3 Al at a mean 1.83 Å in the crystal) and site 2 of Al's 2 kinds (6 O at a mean 1.93 Å in the crystal)", "HSE06": -293.0, "DD-PBE0": -318.0, "r²SCAN": -255.0, "PBEsol": -150.0}, {"member": "Ga_Al, S = 1", "note": "on site 1 of Al's 2 kinds (4 O at a mean 1.77 Å in the crystal) and site 2 of Al's 2 kinds (6 O at a mean 1.93 Å in the crystal)", "HSE06": -147.0, "DD-PBE0": -159.0, "r²SCAN": -133.0, "PBEsol": -78.8}, {"member": "H_i, S = 1/2", "note": "on site 2 of Al's 2 kinds (6 O at a mean 1.93 Å in the crystal)", "HSE06": -294.0, "DD-PBE0": -318.0, "r²SCAN": -258.0, "PBEsol": -151.0}, {"member": "Hf_Al, S = 1/2", "note": "on site 2 of Al's 2 kinds (6 O at a mean 1.93 Å in the crystal) and site 2 of Al's 2 kinds (6 O at a mean 1.93 Å in the crystal)", "HSE06": -288.0, "DD-PBE0": -315.0, "r²SCAN": -246.0, "PBEsol": -147.0}, {"member": "Mg_Al, S = 3/2", "note": "on site 1 of Al's 2 kinds (4 O at a mean 1.77 Å in the crystal) and site 2 of Al's 2 kinds (6 O at a mean 1.93 Å in the crystal)", "HSE06": -99.4, "DD-PBE0": -105.0, "r²SCAN": -105.0, "PBEsol": -63.9}, {"member": "N_O, S = 1/2", "note": "on site 1 of O's 3 kinds (3 Al at a mean 1.83 Å in the crystal) and site 2 of Al's 2 kinds (6 O at a mean 1.93 Å in the crystal)", "HSE06": -94.7, "DD-PBE0": -96.4, "r²SCAN": -105.0, "PBEsol": -85.0}, {"member": "Si_Al, S = 1/2", "note": "on site 1 of Al's 2 kinds (4 O at a mean 1.77 Å in the crystal) and site 2 of Al's 2 kinds (6 O at a mean 1.93 Å in the crystal)", "HSE06": -292.0, "DD-PBE0": -316.0, "r²SCAN": -250.0, "PBEsol": -148.0}], "agreement": {"margin": 1.0, "all methods": {"on_each_member's_sign": {"agree": 7, "disagree": 0}, "on_each_pair's_order": {"agree": 16, "disagree": 2, "too_close_to_tell": 3}}, "DD-PBE0 against HSE06": {"on_each_member's_sign": {"agree": 7, "disagree": 0}, "on_each_pair's_order": {"agree": 18, "disagree": 0, "too_close_to_tell": 3}, "mean_difference": -17.0, "mean_absolute_difference_as_percent_of_the_mean_size": 7.9, "mean_absolute_difference_in_changes_between_members_as_percent_of_their_mean_size": 11.2}, "r²SCAN against HSE06": {"on_each_member's_sign": {"agree": 7, "disagree": 0}, "on_each_pair's_order": {"agree": 18, "disagree": 0, "too_close_to_tell": 3}, "mean_difference": 22.3, "mean_absolute_difference_as_percent_of_the_mean_size": 12.5, "mean_absolute_difference_in_changes_between_members_as_percent_of_their_mean_size": 24.4}, "PBEsol against HSE06": {"on_each_member's_sign": {"agree": 7, "disagree": 0}, "on_each_pair's_order": {"agree": 16, "disagree": 2, "too_close_to_tell": 3}, "mean_difference": 97.8, "mean_absolute_difference_as_percent_of_the_mean_size": 45.4, "mean_absolute_difference_in_changes_between_members_as_percent_of_their_mean_size": 61.3}}}]}